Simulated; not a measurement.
{"formula": "Hf6IrSe2", "space_group": "P-62m", "property": "orbital make-up of the electronic states", "method": {"name": "r²SCAN, with Löwdin's projections of the states", "program": "our DFT code", "known_error": "In our tests on 61 crystals, our DFT code and VASP agreed within 0.05 eV on a centre and 1 point on a share nine times in ten, but another choice of orbitals often changes a share by 10 to 60% of itself, and typically moves a centre by 0.1 eV, or by 0.3 for an early metal's d and 0.7 for a metal's p."}, "notes": ["Our DFT code projects the states on free atoms' orbitals, made orthogonal by Löwdin's method, and our own script averages over energy, so counts and shares are approximate.", "A shell's centre is the mean energy of the middle 80% of its filled states, over all its element's atoms, and its marks are the means around their 10% and 90% points. Its count includes its share of the bonds, so a formally empty shell has one too.", "Energies are from the Fermi level, and states are counted down to −12 eV, or −17 for Hf 5d and Se 4p. A shell may have gaps between its marks, so its centre is a mean and needn't be a level. Weight in a distant band can pull a mark far out, and the centre too.", "Densities of states are of both spins, and are converged to about 5%, except beside narrow peaks and in dips. Those at the Fermi level are averaged over about 0.1 eV, so beside a steep edge they take in its tail.", "The rest of the states lies in shells that aren't named, such as most elements' outer s, or in no orbital, as between the atoms. Most metals' empty p shells aren't projected on, so their neighbours' counts and shares take in part of that weight.", "These states are calculated without spin–orbit coupling, which would split Hf 5d, Ir 5d and Se 4p."], "values": {"filled_shells": {"Hf 5d": {"electrons_per_atom": 3.2, "centre_eV": -2.45, "lower_mark_eV": -6.5, "upper_mark_eV": -0.5}, "Ir 5d": {"electrons_per_atom": 7.8, "centre_eV": -3.87, "lower_mark_eV": -4.6, "upper_mark_eV": -1.8}, "Se 4p": {"electrons_per_atom": 4.3, "centre_eV": -6.01, "lower_mark_eV": -7.4, "upper_mark_eV": -3.7}}, "states_at_the_fermi_level_per_eV_per_atom": 0.48, "mean_states_per_eV_per_atom_in_ranges_from_the_fermi_level": {"−1.5 to 0 eV": 0.71, "−0.3 to 0 eV": 0.51, "0 to 0.3 eV": 0.46, "0 to 1.5 eV": 0.69}, "shares_at_the_fermi_level_percent": {"Hf 5d": 83, "Ir 5d": 6, "Se 4p": 2, "the rest": 9}, "states_at_the_fermi_level_per_eV_per_atom_of_its_element": {"Hf 5d": 0.6, "Ir 5d": 0.27, "Se 4p": 0.044}}, "structure": {"cell": {"a": 7.516, "c": 3.559}, "sites": [["Hf", "3f", 0.4109, 0, 0], ["Hf", "3g", 0.7434, 0, 0.5], ["Ir", "1a", 0, 0, 0], ["Se", "2d", "1/3", "2/3", 0.5]], "relaxed_in": "r²SCAN", "starting_structure": "a guess, made by putting other elements into a known structure and scaling its cell"}, "ground_state": {"method": "r²SCAN", "program": "our DFT code", "energy_above_hull_meV_per_atom": 140, "magnetic_order": "none"}, "notes_on_the_results": {"notes": ["Within 1.5 eV of the Fermi level the density of states, per eV and atom and averaged over about 0.1 eV, is highest (1.39) at the upper end of that range. Within 1.5 eV of the Fermi level it is lowest (0.44) at +0.15 eV."]}, "run_times": {"this_property": ["Our DFT code, r²SCAN single point with density of states (9 atoms, 360 k-points, 1,800-point k-mesh for the density of states): 29 s on 16 vCPUs (AMD EPYC)."]}}